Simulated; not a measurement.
{"property": "nucleation of a metal on a surface: a small cluster, flat against heaped", "metal": "Pt", "atoms": 5, "substrate": "bare β-Si₃N₄(0001)", "series": ["Pt clusters on bare β-Si₃N₄(0001), by the number of atoms", "Clusters of 5 atoms on bare β-Si₃N₄(0001), by the metal", "Clusters of 5 Pt atoms, by the substrate"], "slab": "The slab was cut from the bulk crystal, with five atomic planes. Its lowest layers are held at the bulk's places, and their cut bonds are capped with H. Its top was annealed with the learned potential PET-MAD-S 1.6, and r²SCAN+rVV10 then chose among several forms. Its cell has 123 atoms. This is the cleaved face, whose threefold Si and twofold N atoms have states in the gap. The crystal's own narrow channels run straight through the slab, to its held back. So a structure in which the slab's atoms have moved far can count some of that gain as binding.", "method": "Plane-wave PAW DFT, with a dipole correction, a 2×2 k-mesh and 0.03 eV of Gaussian smearing, from which the energies are extrapolated to none. r²SCAN+rVV10 (cutoff 570 eV) chose the structures. PBEsol (510 eV) and rev-vdW-DF2 (510 eV) relaxed those again wherever they give a value, with no wider search. All are on r²SCAN+rVV10's lattice. In the DFT code each final energy had a search for lower electronic states with collinear spins, which doesn't try every magnetic order. There is no spin–orbit, zero-point or thermal term, and no vibrations were calculated. The free atom is in each method's lowest state, which needn't be the real atom's.", "search": "The learned potentials PET-MAD-S v1.6.0 and PET-OMat-S v1.0.0 (with D3) and a third one relaxed 470 random, grown and altered starts, and any that split or came within 4.3 Å of its periodic image was dropped. r²SCAN+rVV10 at 450 eV on a 1×1 k-mesh shifted off Γ began to relax 22 of their low structures, and went on with 7, of which 3 had the full settings. A potential also chose some of the relaxations' steps, but every structure here ends on DFT's own forces (at most 0.06 eV/Å, or 0.08 in the other relaxed methods).", "definitions": "A cluster is heaped if an atom sits on top of others, or stands over 1.2 Å above one and clearly further from the slab, so an upright one counts. Any other is called flat, and can be tilted, puckered or even three-dimensional. Either may be a saddle. One under which a bond of the slab has parted counts apart, as reacted. Reactions, alloying and defects weren't searched for. But for their difference, the energies are of the lower of flat and heaped, and a positive binding is a gain.", "known_errors": "This method missed our own marks against measurements. In r²SCAN+rVV10, dimers' binding on metals had a median error of 47% (0.09 eV; always guessing the measured median gives 34%), too strong in 6 of 14, with the right sign in 10 of 11 changes over 0.1 eV. Lone atoms' binding, nearly all on metals, had a median error of 26% (0.53 eV; always guessing the measured median gives 15%), too strong in 21 of 26, with the right sign in 48 of 62 changes over 0.1 eV. Whether the flat cluster of six is the lower gave the observed wetting in 50 of 59 pairs, and wrongly said 'wets' in 9 and 'does not wet' in 0, while guessing that metals alone are wetted gets 50. No nitride, silica or passivated face was among these. A search of twice the effort from another seed, on 25 random pairs of this sort, ended over 0.1 eV lower for 8 of 129 structures and as much higher for 1 (by at most 1.2 eV, or 11% of that one's binding against free atoms). It found 6 forms that the first hadn't, and missed 3. With a denser mesh (and a metal one layer thicker) or a wider sheet, the binding per atom of 12 clusters of four against free atoms moved by at most 0.09 eV (2%). Heaped less flat moved by at most 0.11 eV (10% of its mean size), but for one case whose new search missed the lowest heap, by 2.0 eV.", "doubts": ["Some of these results are doubtful; see the notes after them."], "energies_eV": {"heaped less flat, for the whole cluster (positive if flat is lower)": {"r²SCAN+rVV10": 0.72, "PBEsol": 0.87, "rev-vdW-DF2": 0.91}, "binding per atom, against lone adatoms": {"r²SCAN+rVV10": 0.03, "PBEsol": -0.12, "rev-vdW-DF2": -0.01}, "binding of the last atom, against a lone adatom": {"r²SCAN+rVV10": -0.27, "PBEsol": -0.3, "rev-vdW-DF2": -0.22}, "energy per atom over the bulk metal": {"r²SCAN+rVV10": 0.49, "PBEsol": 0.45, "rev-vdW-DF2": 0.38}, "binding per atom, against free atoms": {"r²SCAN+rVV10": 5.62, "PBEsol": 5.97, "rev-vdW-DF2": 5.53}, "binding against two clusters, of 3 and 2 atoms": {"r²SCAN+rVV10": -1.16, "PBEsol": -0.95, "rev-vdW-DF2": -1.0}}, "agreement_on_the_sign": {"heaped less flat, for the whole cluster (positive if flat is lower)": "all 3 methods agree", "binding per atom, against lone adatoms": "too close to tell, as a value is within 0.04 eV of zero"}, "structures_in_r²SCAN+rVV10": {"surface_cell_ang": [[13.16, 0.0], [-6.58, 11.4]], "flat": {"shape": "planar", "raised_atoms": 0, "distances_between_neighbours_ang": [2.59, 2.69, 2.96, 2.97], "each_atom's_nearest_in_the_slab_ang": ["N 2.10, Si 2.28", "N 1.96", "N 1.99", "N 2.15, N 2.16, Si 2.33", "N 2.08, N 2.14, Si 2.33"], "heights_over_the_clean_slab's_highest_atom_but_H_ang": [0.84, 1.2, 1.21, 0.64, 0.65], "largest_move_of_a_slab_atom_but_H_ang": 0.42, "bader_charge_e": -1.45, "atoms'_Hirshfeld_moments_muB": [0.0, 0.0, 0.0, 0.0, 0.0], "moment_of_the_cell_muB": 0.0, "highest_filled_and_lowest_empty_level_on_the_mesh_from_the_vacuum_eV": [-5.29, -4.62], "binding_within_the_cluster_lifted_off_and_frozen_eV": 9.17, "binding_of_that_frozen_cluster_to_the_slab_eV": 18.93, "distance_to_its_periodic_image_ang": 5.6, "atoms_from_its_middle_ang": ["Pt -0.88 1.67 -0.07", "Pt 1.79 1.51 0.29", "Pt -1.10 -0.88 0.30", "Pt 4.01 -0.35 -0.27", "Pt -3.81 -1.95 -0.26"], "nearest_slab_atoms_ang": ["N 2.04 0.08 -1.03", "N -2.51 -0.53 -1.05", "N -0.58 3.46 -1.11", "N -4.81 -3.64 -1.09", "N 6.01 -0.41 -1.09", "Si -2.90 1.28 -1.06", "Si 0.74 -1.20 -1.05", "Si 1.08 3.21 -1.11", "Si -5.45 -0.54 -1.14", "Si 3.59 -2.45 -1.19", "Si 5.09 -0.32 -2.58", "Si -4.31 -2.87 -2.60", "N 3.98 -1.64 -2.71", "N -4.99 -1.28 -2.68", "N 4.10 1.13 -2.63", "N -2.56 -2.76 -2.65", "Si 2.40 0.94 -2.62", "Si -1.86 -1.19 -2.63", "N -0.13 -1.20 -2.58", "N -2.57 2.08 -2.59", "N 1.63 2.48 -2.62", "Si -1.55 3.52 -2.53", "N -4.69 1.07 -0.91", "N 1.81 -2.60 -0.92"]}, "heaped": {"shape": "three-dimensional", "raised_atoms": 1, "distances_between_neighbours_ang": [2.45, 2.55, 2.57, 2.6, 2.62, 2.66, 2.67], "each_atom's_nearest_in_the_slab_ang": ["N 2.06, Si 2.36", "N 2.02, Si 2.30", "N 2.02", "N 2.03, Si 2.34", "Si 4.27"], "heights_over_the_clean_slab's_highest_atom_but_H_ang": [1.14, 1.19, 1.35, 1.22, 3.32], "largest_move_of_a_slab_atom_but_H_ang": 0.49, "bader_charge_e": -0.94, "atoms'_Hirshfeld_moments_muB": [0.5, 0.4, 0.3, 0.3, 0.2], "moment_of_the_cell_muB": 2.0, "highest_filled_and_lowest_empty_level_on_the_mesh_from_the_vacuum_eV": [-5.42, -4.76], "binding_within_the_cluster_lifted_off_and_frozen_eV": 14.26, "binding_of_that_frozen_cluster_to_the_slab_eV": 13.13, "distance_to_its_periodic_image_ang": 8.7, "atoms_from_its_middle_ang": ["Pt -2.56 1.69 -0.50", "Pt 0.00 -1.79 -0.46", "Pt -0.26 0.85 -0.30", "Pt 2.15 -0.29 -0.42", "Pt 0.67 -0.46 1.68"], "nearest_slab_atoms_ang": ["N -1.45 -1.85 -1.86", "N 0.27 1.88 -1.96", "N 2.71 -1.54 -1.93", "N -3.99 2.23 -1.87", "Si 1.52 -2.79 -1.85", "Si 1.94 1.51 -1.88", "Si -2.12 -0.24 -1.79", "Si -4.78 0.80 -2.13", "N -3.93 -0.61 -1.70", "Si 3.17 -0.73 -3.36", "N -1.78 0.49 -3.35", "Si -1.08 -2.76 -3.30", "N 0.65 -2.95 -3.36", "N 2.46 0.85 -3.40", "Si -0.75 1.89 -3.33", "Si -3.48 3.10 -3.30", "N -1.78 3.28 -3.30"]}}, "lone_adatom": {"binding_against_the_free_atom_eV": {"r²SCAN+rVV10": 5.59, "PBEsol": 6.09, "rev-vdW-DF2": 5.53}, "in_r²SCAN+rVV10": {"each_atom's_nearest_in_the_slab_ang": ["N 2.14, N 2.30, Si 2.40, Si 2.41, N 2.41"], "heights_over_the_clean_slab's_highest_atom_but_H_ang": [0.17], "largest_move_of_a_slab_atom_but_H_ang": 0.35, "bader_charge_e": -0.15, "atoms'_Hirshfeld_moments_muB": [0.0], "moment_of_the_cell_muB": 0.0, "highest_filled_and_lowest_empty_level_on_the_mesh_from_the_vacuum_eV": [-6.03, -4.01]}}, "free_atom's_unpaired_electrons": {"r²SCAN+rVV10": 2.0, "PBEsol": 2.0, "rev-vdW-DF2": 2.0, "HSE06+D3(BJ)": 2.0}, "bulk_metal_cohesive_energy_eV": {"r²SCAN+rVV10": 6.11, "PBEsol": 6.41, "rev-vdW-DF2": 5.9}, "clean_slab_in_r²SCAN+rVV10": {"band_edges_from_the_vacuum_on_a_3x3_mesh_through_Gamma_eV": [-6.19, -3.34]}, "other_runs": "Those of the lone adatom, the clean slab and the other references are in this pair's record of two atoms, and each smaller cluster's in its own.", "notes_on_the_results": {"doubts": ["The program questioned the state or energy of the free atom in PBEsol (fractionally_occupied_shell) and the free atom in rev-vdW-DF2 (fractionally_occupied_shell)."]}, "run_times": ["relaxations with a learned potential, and not DFT, 5 runs (128 atoms): 1 to 25 s each on one shared H100.", "search for a cluster's structures on the learned potential PET-MAD-S v1.6.0 (128 atoms): 1,063 s on 8 vCPUs (AMD EPYC).", "search for a cluster's structures on the learned potential PET-OMat-S v1.0.0 (128 atoms): 652 s on 8 vCPUs (AMD EPYC).", "r²SCAN+rVV10 points of a first look at a cluster, in the DFT code, 10 runs (128 atoms): 105 to 283 s each on 8 vCPUs (AMD EPYC, AMD EPYC 9755, Intel Xeon).", "r²SCAN+rVV10 points of a first look at a cluster (first steps chosen on PET-MAD-S v1.6.0, corrected to them), in the DFT code, 6 runs (128 atoms): 110 to 347 s each on 8 vCPUs (AMD EPYC, AMD EPYC 9755, Intel Xeon).", "r²SCAN+rVV10 points of a first look at a cluster (first steps chosen on PET-OMat-S v1.0.0, corrected to them), in the DFT code, 6 runs (128 atoms): 97 to 323 s each on 8 vCPUs (AMD EPYC, Intel Xeon).", "r²SCAN+rVV10 points that relax a cluster (first steps chosen on PET-OMat-S v1.0.0, corrected to them), in the DFT code, 2 runs (128 atoms): 38 to 651 s each on 8 vCPUs (AMD EPYC, Intel Xeon).", "r²SCAN+rVV10 points that relax a cluster (first steps chosen on PET-MAD-S v1.6.0, corrected to them), in the DFT code, 2 runs (128 atoms): 127 to 288 s each on 8 vCPUs (AMD EPYC, Intel Xeon).", "r²SCAN+rVV10 points that relax a cluster, in the DFT code, 3 runs (128 atoms): 43 to 83 s each on 8 vCPUs (AMD EPYC, Intel Xeon).", "r²SCAN+rVV10 points that relax a cluster, with the search for lower states (first steps chosen on PET-OMat-S v1.0.0, corrected to them), in the DFT code (128 atoms): 835 s on 16 vCPUs (Intel Xeon Platinum 8488C).", "r²SCAN+rVV10 points that relax a cluster, with the search for lower states, in the DFT code, 2 runs (128 atoms): 619 to 1,168 s each on 16 vCPUs (AMD EPYC, AMD EPYC 9755).", "PBEsol points that relax a cluster, with the search for lower states (first steps chosen on PET-OMat-S v1.0.0, corrected to them), in the DFT code (128 atoms): 342 s on 16 vCPUs (Intel Xeon).", "rev-vdW-DF2 points that relax a cluster, with the search for lower states (first steps chosen on PET-OMat-S v1.0.0, corrected to them), in the DFT code (128 atoms): 548 s on 16 vCPUs (Intel Xeon).", "r²SCAN+rVV10 single points of a cluster lifted off its slab, with the search for lower states, in the DFT code, 2 runs (5 atoms): 1,030 to 1,283 s each on 8 vCPUs (AMD EPYC 9755).", "PBEsol points that relax a cluster, with the search for lower states, in the DFT code (128 atoms): 745 s on 16 vCPUs (AMD EPYC 9755).", "rev-vdW-DF2 points that relax a cluster, with the search for lower states, in the DFT code (128 atoms): 318 s on 16 vCPUs (AMD EPYC)."]}